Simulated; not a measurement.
{"interface": "coincidence interface of NiAl(110) with Si-terminated 3C-SiC(111)", "series": ["Clean interfaces of NiAl(110) with liners and caps", "Clean interfaces of conductors with Si-terminated 3C-SiC(111)"], "method": "Plane-wave PAW r²SCAN in our DFT code, at 0 K, with a smooth cutoff centred on 480 eV. The cell is a superlattice of 232 atoms and 116 Å², with no vacuum. The wire, NiAl, has its own lattice, and its partner is strained to fit. The atoms and the period were relaxed with 3×2 k-points in the plane and 0.25 eV of Gaussian smearing. The works are from single points with 5×3 k-points and 0.2 eV, extrapolated to no smearing, each with a search for lower electronic states, magnetic ones included. The superlattice's k-points are staggered along z on purpose, for which our DFT code can warn of an asymmetric mesh. A parted cell has 13 Å of vacuum and a dipole correction, and was shaken and relaxed, with the atoms at the superlattice's second interface held. No reconstruction of a bare face was searched for. r²SCAN+rVV10, PBEsol and RPBE are single points on those structures, scaled to their own volumes of NiAl.", "search": "The learned potentials PET-MAD-XS and PET-MAD proposed forms of a slab, in three independent searches. They made 112 relaxations and 176 short anneals, over translations of one crystal and over the number of NiAl formula units at the interface. DFT's low forms then had 4 anneals of 20 ps on another learned potential. The orientation and the partner's termination were chosen, and not searched. The interface was kept sharp, so mixing and reaction weren't tried. The wire's termination was chosen too, and it kept its formula, though a real interface may be richer in one of its elements. r²SCAN relaxed 5 of the forms. The lowest (on the finer mesh, where several were close), or a more symmetric one within 0.03 eV of it, was closed into the superlattice, whose second interface is as cut. That was relaxed again when shaken. Nothing there was over 0.05 eV lower.", "known_errors": "On the same structures of nine interfaces with small repeats and no magnetic metal, two of them with compound wires, VASP's r²SCAN (with rVV10 for one), on other k-points, gave works of separation within 0.05 J/m², and within 1.4%, of our DFT code's. In 12 interfaces with elemental wires that were drawn at random, and in five on SiO2, further anneals of twice the length, from another seed, found no form over 0.05 eV lower. No conductor's thickness was tested. A real liner is often amorphous, off its formula, oxidised or mixed with the wire, and a small cell has no widely spaced misfit dislocations.", "lab_check": "This sort missed its lab check, of works of adhesion. Differences between pairs were off by 1.35 J/m², or 143% of their measured size. Ours was the weakest of the one to three interfaces that we calculated for a pair. Those are at 0 K, and their bare faces can be far more reactive than real ones, while most measurements were made hot.", "doubts": ["Some of these results are doubtful; see the notes after them."], "works": {"about": "The work of adhesion parts the two materials, and leaves a perfect face of NiAl, for which any atoms come from or go to its bulk. Where the interface had moved the partner's atoms far, its face was also relaxed as cut, and the lower one counts. The work of separation leaves each face with the atoms that it had at the interface, in the nearest minimum, which needn't be their lowest. The last work parts the wire itself, and leaves its 20 nearest atoms in the cell on the partner, in the nearest minimum.", "work_of_adhesion_J_m2": {"r²SCAN": 3.04, "r²SCAN+rVV10": 3.48, "PBEsol": 3.41, "RPBE": 2.63}, "work_of_separation_J_m2": {"r²SCAN": 3.04, "r²SCAN+rVV10": 3.48, "PBEsol": 3.41, "RPBE": 2.63}, "work_of_parting_within_the_wire_J_m2": {"r²SCAN": 3.46, "r²SCAN+rVV10": 3.9, "PBEsol": 3.55, "RPBE": 2.84}, "weaker_cut_by_the_works_of_separation_and_of_parting": {"between the materials": ["r²SCAN", "r²SCAN+rVV10", "PBEsol", "RPBE"]}}, "r²SCAN": {"surface_cells_of_wire_and_partner": [10, 14], "angle_between_their_shortest_lattice_vectors_deg": 10.9, "wire_strain_percent": 0, "partner_principal_strains_percent": [1.4, -0.6], "wire_thickness_A": 12.2, "partner_thickness_A": 10.4, "wire_atoms_in_a_full_layer": 20, "wire_atoms_added_at_the_interface": 0, "wires_outer_layers": [{"atoms": 20, "spacing_from_the_partners_first_layer_A": 2.3}], "pairs_across_the_interface": {"Al-C": {"shortest_A": 3.08}, "Al-Si": {"shortest_A": 2.46, "within_2.78_A": {"pairs_per_nm2": 5.2, "mean_A": 2.58}}, "Ni-C": {"shortest_A": 2.21, "within_2.4_A": {"pairs_per_nm2": 0.9, "mean_A": 2.21}}, "Ni-Si": {"shortest_A": 2.33, "within_2.82_A": {"pairs_per_nm2": 11.2, "mean_A": 2.45}}}, "layers": {"the wire's first layer": {"Al": {"atoms": 10, "bader_charge_e": 1.79, "range_of_heights_A": 0.04}, "Ni": {"atoms": 10, "bader_charge_e": -1.5, "range_of_heights_A": 0.82}}, "the partner's first layer": {"Si": {"atoms": 14, "bader_charge_e": 2.0, "range_of_heights_A": 0.17}}, "the wire's middle": {"Al": {"atoms": 20, "bader_charge_e": 1.92}, "Ni": {"atoms": 20, "bader_charge_e": -1.93}}, "the partner's middle": {"C": {"atoms": 28, "bader_charge_e": -2.87}, "Si": {"atoms": 28, "bader_charge_e": 2.88}}}, "work_functions_of_the_bare_faces_eV": {"wire": 4.85}, "sum_of_the_sizes_of_the_atoms_moments_muB": {"joined": 0.0, "parted between the materials": 13.6, "parted within the wire": 0.0}, "with_more_or_fewer_of_the_wires_atoms": {"about": "These are on the relaxations' mesh, with atoms taken from or given to bulk NiAl. The search's slabs have only about 8 Å of the wire, with a free face, and could slide and rebuild.", "lowest_slab_found_by_atoms_added_eV": {"-2": 1.28, "0": 0.0, "+2": 2.65}}}, "structure": {"about": "The superlattice's repeat, relaxed in r²SCAN, in Å. The interface is at z = 11.26, with the wire below it, and x is the wire's [001].", "cell": [[0.0, -8.099, 0.0], [14.318, 0.0, 0.0], [-0.861, 0.556, 22.527]], "atoms": ["Al 7.316 -1.603 0.005", "Al 4.555 -1.761 0.011", "Ni 11.537 -3.571 0.047", "Ni 0.194 -3.800 0.047", "Ni 8.676 -3.477 0.052", "Ni 3.071 -3.888 0.060", "Ni 3.297 -7.803 0.065", "Ni 8.500 -7.676 0.099", "Ni 5.895 -7.737 0.175", "Al 13.038 -7.728 1.842", "Ni 0.213 -1.684 1.866", "Ni 11.538 -5.679 1.886", "Al 1.626 -7.775 1.908", "Ni 0.136 -5.736 1.927", "Ni 3.078 -1.710 1.933", "Ni 11.621 -1.635 1.937", "Ni 8.673 -5.654 1.942", "Al 10.138 -7.683 1.944", "Al 13.034 -3.683 1.959", "Ni 3.048 -5.777 1.972", "Ni 5.852 -5.721 1.976", "Al 1.616 -3.730 1.978", "Al 4.482 -3.720 1.989", "Al 10.138 -3.643 1.992", "Al 7.273 -3.663 1.996", "Ni 8.720 -1.601 2.027", "Ni 5.898 -1.649 2.031", "Al 4.474 -7.759 2.092", "Al 7.282 -7.705 2.110", "Ni 0.150 -7.718 3.890", "Ni 11.614 -7.754 3.905", "Al 13.072 -1.654 3.944", "Al 13.006 -5.719 3.949", "Ni 0.159 -3.701 3.973", "Al 1.578 -5.722 3.974", "Al 1.593 -1.665 3.978", "Ni 11.605 -3.671 3.987", "Al 10.185 -1.653 3.993", "Al 10.163 -5.708 3.994", "Ni 3.020 -3.709 3.996", "Ni 8.730 -3.666 4.001", "Ni 3.001 -7.721 4.016", "Ni 5.875 -3.686 4.018", "Ni 8.751 -7.753 4.026", "Al 4.457 -5.710 4.039", "Al 4.434 -1.676 4.046", "Al 7.312 -5.700 4.046", "Al 7.299 -1.666 4.061", "Ni 5.876 -7.740 4.110", "Al 13.045 -7.740 5.944", "Al 13.044 -3.692 5.971", "Ni 0.126 -5.701 5.984", "Al 10.210 -7.742 5.990", "Ni 11.635 -1.685 5.993", "Al 1.546 -7.738 5.995", "Al 10.165 -3.706 6.004", "Al 1.581 -3.679 6.012", "Ni 0.152 -1.678 6.021", "Ni 2.992 -5.713 6.031", "Ni 8.759 -1.674 6.039", "Ni 11.605 -5.701 6.053", "Al 4.440 -3.686 6.055", "Al 4.420 -7.736 6.059", "Al 7.310 -3.705 6.060", "Al 7.342 -7.740 6.067", "Ni 2.988 -1.651 6.074", "Ni 5.865 -1.650 6.086", "Ni 8.766 -5.735 6.091", "Ni 5.888 -5.737 6.092", "Ni 11.628 -3.668 7.961", "Ni 11.648 -7.826 7.964", "Ni 0.105 -3.706 8.001", "Ni 0.109 -7.686 8.004", "Al 1.518 -5.692 8.020", "Al 10.227 -1.698 8.022", "Ni 2.968 -7.686 8.028", "Ni 5.895 -7.737 8.039", "Ni 8.824 -7.791 8.040", "Al 13.090 -1.667 8.062", "Al 7.337 -1.683 8.069", "Al 12.984 -5.724 8.070", "Ni 8.782 -3.716 8.074", "Ni 2.964 -3.685 8.075", "Al 4.419 -5.700 8.085", "Al 1.547 -1.636 8.101", "Al 4.414 -1.652 8.104", "Ni 5.872 -3.701 8.109", "Al 7.350 -5.732 8.141", "Al 10.222 -5.753 8.141", "Al 1.537 -7.697 10.014", "Al 10.225 -3.732 10.020", "Al 13.001 -3.716 10.020", "Al 1.527 -3.642 10.020", "Ni 8.874 -1.700 10.024", "Al 13.021 -7.743 10.025", "Al 10.252 -7.804 10.034", "Ni 2.831 -5.692 10.039", "Al 4.430 -7.722 10.050", "Al 7.357 -7.774 10.053", "Al 4.411 -3.653 10.059", "Al 7.318 -3.673 10.059", "Ni 11.709 -1.760 10.062", "Ni 5.929 -1.577 10.064", "Ni 0.031 -5.651 10.072", "Ni 5.786 -5.792 10.107", "Ni 2.991 -1.512 10.169", "Ni 8.809 -5.836 10.256", "Ni 0.185 -1.596 10.312", "Ni 11.579 -5.800 10.840", "Si 2.119 -5.808 12.321", "Si 9.189 -1.762 12.332", "Si 12.255 -2.312 12.340", "Si 13.381 -5.242 12.375", "Si 6.151 -1.212 12.377", "Si 5.181 -6.366 12.382", "Si 3.115 -0.661 12.414", "Si 0.052 -0.099 12.421", "Si 1.021 -2.864 12.429", "Si 8.233 -6.939 12.429", "Si 11.292 -7.559 12.480", "Si 10.219 -4.668 12.484", "Si 4.113 -3.476 12.492", "Si 7.166 -4.075 12.495", "C 0.408 -6.414 13.004", "C 3.468 -6.977 13.017", "C 13.639 -3.483 13.020", "C 10.572 -2.905 13.029", "C 6.526 -7.548 13.041", "C 9.581 -0.026 13.044", "C 11.642 -5.798 13.049", "C 2.394 -4.064 13.050", "C 12.652 -0.606 13.067", "C 7.525 -2.324 13.085", "C 5.475 -4.649 13.115", "C 8.540 -5.223 13.120", "C 4.478 -1.752 13.124", "C 1.422 -1.176 13.125", "Si 0.391 -6.388 14.921", "Si 13.660 -3.486 14.925", "Si 3.457 -6.960 14.932", "Si 10.591 -2.904 14.933", "Si 9.582 -0.021 14.946", "Si 6.520 -7.538 14.947", "Si 2.414 -4.066 14.951", "Si 12.654 -0.601 14.955", "Si 11.632 -5.797 14.957", "Si 7.534 -2.322 14.961", "Si 1.414 -1.175 14.987", "Si 4.478 -1.746 14.987", "Si 5.486 -4.646 14.993", "Si 8.550 -5.223 15.001", "C 11.966 -4.052 15.547", "C 12.999 -6.950 15.549", "C 0.712 -4.642 15.550", "C 10.950 -1.167 15.562", "C -0.296 -1.749 15.570", "C 9.930 -6.378 15.574", "C 1.757 -7.524 15.574", "C 7.886 -0.581 15.580", "C 8.902 -3.472 15.583", "C 4.822 0.004 15.591", "C 3.783 -5.222 15.593", "C 2.777 -2.329 15.599", "C 5.841 -2.899 15.604", "C 6.853 -5.802 15.614", "Si 11.975 -4.044 17.438", "Si 12.995 -6.944 17.445", "Si 0.720 -4.629 17.447", "Si 10.958 -1.159 17.456", "Si -0.292 -1.742 17.463", "Si 1.749 -7.520 17.466", "Si 8.911 -3.469 17.467", "Si 7.893 -0.574 17.471", "Si 9.930 -6.371 17.473", "Si 2.775 -2.324 17.483", "Si 5.846 -2.900 17.483", "Si 4.820 0.011 17.483", "Si 3.793 -5.214 17.495", "Si 6.864 -5.794 17.512", "C 10.284 -4.621 18.052", "C 13.337 -5.201 18.054", "C 12.326 -2.307 18.063", "C 0.044 0.017 18.070", "C 1.077 -2.900 18.078", "C 11.298 -7.517 18.081", "C 9.258 -1.721 18.083", "C 6.188 -1.144 18.093", "C 2.084 -5.781 18.102", "C 7.213 -4.041 18.103", "C 3.127 -0.569 18.103", "C 4.148 -3.471 18.110", "C 8.230 -6.950 18.127", "C 5.161 -6.361 18.161", "Si 10.300 -4.601 19.939", "Si 13.335 -5.188 19.941", "Si 12.338 -2.331 19.963", "Si 6.192 -1.155 19.963", "Si 0.047 0.016 19.969", "Si 9.284 -1.749 19.972", "Si 11.323 -7.525 19.981", "Si 1.066 -2.902 19.985", "Si 2.070 -5.781 19.992", "Si 3.090 -0.552 19.997", "Si 4.133 -3.456 19.998", "Si 7.248 -4.010 19.998", "Si 8.259 -6.945 20.046", "Si 5.164 -6.370 20.083", "C 1.398 -1.145 20.512", "C 8.613 -5.182 20.533", "C 10.646 -2.882 20.558", "C -0.622 -3.467 20.563", "C 12.678 -0.562 20.566", "C 11.640 -5.775 20.575", "C 7.566 -2.278 20.614", "C 2.451 -4.048 20.627", "C 0.360 -6.328 20.632", "C 4.489 -1.726 20.640", "C 5.531 -4.586 20.653", "C 9.636 0.003 20.661", "C 3.430 -6.907 20.685", "C 6.542 -7.535 20.729", "Al 3.597 -5.194 22.385", "Ni -0.546 -7.274 22.399", "Ni 5.025 -3.133 22.406", "Ni 10.604 -7.082 22.411", "Al 0.713 -5.248 22.443", "Al 12.076 -5.095 22.447", "Al 0.871 -1.225 22.447", "Al 12.226 -1.122 22.460", "Al 9.151 -5.037 22.468", "Al 6.370 -5.084 22.503", "Al 9.296 -0.972 22.519"]}, "notes_on_the_results": {"doubts": ["For the parted cell our DFT code warned of changed_order (in r²SCAN, r²SCAN+rVV10, PBEsol and RPBE).", "For the parted cell with a perfect face our DFT code warned of changed_order (in r²SCAN, r²SCAN+rVV10, PBEsol and RPBE) and unconfirmed_state (in r²SCAN and r²SCAN+rVV10)."]}, "run_times": ["search for the interface's forms with the learned potentials PET-MAD-XS and PET-MAD, 3 runs (192 atoms): 851 to 2,123 s each on 16 vCPUs (AMD EPYC, Intel Xeon).", "r²SCAN relaxation of a bulk crystal, in our DFT code, 2 runs (2 to 8 atoms): 6 to 9 s each on 8 vCPUs (AMD EPYC).", "r²SCAN relaxation, in our DFT code, 11 runs (190 to 232 atoms): 10 to 55 s each on one H200.", "r²SCAN relaxation, in our DFT code (192 atoms): 16 s on one H100.", "anneals by molecular dynamics, and relaxations with a learned potential, and not DFT (192 atoms): 411 s on one shared H100.", "search for the second interface's translation with the learned potential PET-MAD (232 atoms): 129 s on 8 vCPUs (AMD EPYC).", "r²SCAN relaxation, in our DFT code (232 atoms): 141 s on 16 vCPUs (AMD EPYC).", "r²SCAN single point, in our DFT code, 6 runs (232 atoms): 45 to 230 s each on one H200.", "r²SCAN+rVV10 relaxation of a bulk crystal, in our DFT code (2 atoms): 8 s on 8 vCPUs (AMD EPYC).", "r²SCAN+rVV10 single point, in our DFT code, 4 runs (232 atoms): 43 to 157 s each on one H200.", "PBEsol relaxation of a bulk crystal, in our DFT code (2 atoms): 7 s on 8 vCPUs (AMD EPYC).", "PBEsol single point, in our DFT code, 4 runs (232 atoms): 24 to 79 s each on one H200.", "RPBE relaxation of a bulk crystal, in our DFT code (2 atoms): 8 s on 8 vCPUs (AMD EPYC).", "RPBE single point, in our DFT code, 4 runs (232 atoms): 26 to 84 s each on one H200."]}